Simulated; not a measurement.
{"formula": "PtGeAs", "space_group": "Pbca", "property": "effective masses", "method": {"name": "r²SCAN without spin–orbit coupling or phonons, as the bare bands' conductivity masses, averaged over each edge's carriers at 300 K", "program": "The DFT code and BoltzTraP2 26.3.1"}, "notes": ["A carrier's mass is the harmonic mean over directions.", "The distance to the next band is the least at one k-point, among the states within 0.1 eV of the edge.", "Coordinates of k are in the reciprocal axes of the conventional cell."], "caution": "Some of these results are doubtful; see the notes after them.", "values": {"electron_mass_mₑ": 0.79, "electron_masses_by_direction_mₑ": {"along a": 0.55, "along b": 0.87, "along c": 1.2}, "electron_density_of_states_mass_mₑ": 1.7, "effective_density_of_conduction_states_at_300_K_per_cm3": 5.5e+19, "conduction_bottom_at": "near k = (0, 0, 0.27)", "distance_to_the_next_conduction_band_eV": 0.0, "hole_mass_mₑ": 0.23, "hole_masses_by_direction_mₑ": {"along c": 0.11, "along a": 0.37, "along b": 0.75}, "hole_density_of_states_mass_mₑ": 0.28, "effective_density_of_valence_states_at_300_K_per_cm3": 3.7e+18, "valence_top_at": "Γ", "distance_to_the_next_valence_band_eV": 0.36}, "structure": {"cell": {"a": 6.209, "b": 6.229, "c": 11.161}, "sites": [["Pt", "8c", 0.004, 0.1143, 0.1171], ["Ge", "8c", 0.137, 0.2464, 0.4207], ["As", "8c", 0.1187, 0.0041, 0.6734]], "relaxed_in": "r²SCAN", "starting_structure": "a guess, made by putting other elements into another crystal's structure, and relaxing or resizing it with learned potentials"}, "ground_state": {"method": "r²SCAN", "program": "dft", "energy_above_hull_meV_per_atom": 0, "magnetic_order": "none"}, "notes_on_the_results": {"notes": ["The conduction band comes within 0.02 eV of its bottom at Γ too.", "The gap of these bands, 0.15 eV, is well under HSE06's with spin–orbit coupling, 0.36, so a light band's mass is probably too light.", "The remaining notes are on the crystal's structure and ground state.", "The ground state's band edges weren't searched for again with spin–orbit coupling, so its gap with that may be too wide.", "In r²SCAN, a gap as narrow as this crystal's is often half the real one, or less."], "on_the_method": {"known_error": "These bands' gap is far from HSE06's, which our tests don't cover, and a light band's mass can then be off by a factor of two or more."}}, "run_times": {"this_property": ["r²SCAN single point with band energies, 6 runs (24 atoms, 75 k-points): from 12 s (bands at 36 k-points) to 80 s (bands at 320 k-points) on 16 vCPUs (AMD EPYC), summing to 4.8 min.", "r²SCAN single point with band energies (24 atoms, 75 k-points, bands at 1 k-point): 35 s on 4 vCPUs (Intel Xeon).", "BoltzTraP2, band interpolation and Boltzmann transport (24 atoms, 8 bands, 711 irreducible k-points): 14 s on 4 vCPUs (Intel Xeon).", "Together these used 80 vCPU-minutes."]}}